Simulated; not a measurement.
{"formula": "Sc10NiZn3", "space_group": "P6_3/mmc", "property": "magnetic ground state among collinear orders", "method": {"name": "r²SCAN", "program": "dft", "known_error": "On metals of V to Ni other than oxides and halides in our tests, it told rightly whether a magnet has a net moment or is an antiferromagnet in 82 of 96, made strong magnets' net moments 14% too large on average, and gave moments to 13 of 22 that have no magnetic order. Its competing phases and elements may have used any of our builds. Put on one zero, their energies agreed within 0.13 meV per atom in nine of ten, but about one magnetic run in fifty ended in another state."}, "values": {"magnetic_order": "none", "kind_of_order_is_decided_in_this_method": true, "net_moment_μB_per_formula_unit": 0.0}, "structure": {"cell": {"a": 8.804, "c": 8.708}, "sites": [["Sc", "2a", 0, 0, 0], ["Sc", "6h", 0.543, 0.086, 0.25], ["Sc", "12k", 0.2074, 0.4148, 0.0629], ["Ni", "2c", "1/3", "2/3", 0.25], ["Zn", "6h", 0.8852, 0.7704, 0.25]], "relaxed_in": "r²SCAN", "starting_structure": "a guess, made by putting other elements into another crystal's structure, and relaxing or resizing it with learned potentials"}, "ground_state": {"method": "r²SCAN", "program": "dft", "energy_above_hull_meV_per_atom": 0}, "notes_on_the_results": {"notes": ["No lower state came from starting with parallel spins."]}}